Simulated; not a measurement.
{"formula": "Ra2LaTaO6", "space_group": "C2/m", "property": "orbital make-up of the electronic states", "method": {"name": "r²SCAN, with Löwdin's projections of the states", "program": "our DFT code", "known_error": "In our tests on 61 crystals, our DFT code and VASP agreed within 0.05 eV on a centre and 1 point on a share nine times in ten, but another choice of orbitals often changes a share by 10 to 60% of itself, and typically moves a centre by 0.1 eV, or by 0.3 for an early metal's d and 0.7 for a metal's p."}, "notes": ["Our DFT code projects the states on free atoms' orbitals, made orthogonal by Löwdin's method, and our own script averages over energy, so counts and shares are approximate.", "A shell's centre is the mean energy of the middle 80% of its filled states, over all its element's atoms, and its marks are the means around their 10% and 90% points. Its count includes its share of the bonds, so a formally empty shell has one too.", "What a shell has below the lowest energy that is counted, as in the 2s bands of N, O and F, is left out, so its count can be short.", "Energies are from the valence-band top, and states are counted down to −12 eV. A shell may have gaps between its marks, so its centre is a mean and needn't be a level. Weight in a distant band can pull a mark far out, and the centre too.", "The shares of the highest filled and the lowest empty state are means over any states that are degenerate with them. Those within 0.3 eV can differ, since a flatter band nearby can outweigh that state.", "The rest of the states lies in shells that aren't named, such as most elements' outer s, or in no orbital, as between the atoms. Most metals' empty p shells aren't projected on, so their neighbours' counts and shares take in part of that weight.", "The empty d shell of Ra is projected on for the shares, and not for the counts.", "The d shells of Ra and La are wide enough to take in part of the neighbours' states, so their weight in the filled states can be too high.", "The f shell of La is empty in the free atom, so its count is mixed in from other states, and its weight in the filled states depends much on the projection.", "These states are calculated without spin–orbit coupling, which would split Ta 5d.", "The remaining notes are on the crystal's structure and ground state.", "Nearly all the compounds of Ra from which the hull is built are copies of like elements' compounds, so a missing competing phase is likelier than usual.", "In a wide-gap oxide of Ti, V, Nb, Ta, Mo or W, the gap in r²SCAN is typically 0 to 15% below the measured edge of absorption, by our tests."], "structure": {"cell": {"a": 10.705, "b": 6.178, "c": 6.212, "beta": 125.33}, "sites": [["Ra", "4i", 0.2493, 0, 0.7479], ["La", "2a", 0, 0, 0], ["Ta", "2d", 0, 0.5, 0.5], ["O", "4i", 0.2725, 0, 0.2321], ["O", "8j", 0.021, 0.271, 0.2943]], "relaxed_in": "r²SCAN", "starting_structure": "a guess, made by putting other elements into another crystal's structure, with its cell estimated from like compounds, by learned potentials and a fit to DFT's volumes"}, "values": {"filled_shells": {"La 5d": {"electrons_per_atom": 1.3, "centre_eV": -2.22, "lower_mark_eV": -6.2, "upper_mark_eV": -0.8}, "La 4f": {"electrons_per_atom": 0.3, "centre_eV": -1.16, "lower_mark_eV": -3.0, "upper_mark_eV": -0.3}, "Ta 5d": {"electrons_per_atom": 2.4, "centre_eV": -2.93, "lower_mark_eV": -3.8, "upper_mark_eV": -2.4}, "O 2p": {"electrons_per_atom": 5.0, "centre_eV": -1.48, "lower_mark_eV": -3.2, "upper_mark_eV": -0.3}}, "shares_within_0.3_eV_of_the_valence_band_top_percent": {"O 2p": 93, "Ra 6d": 2, "La 4f": 1, "the rest": 4}, "shares_within_0.3_eV_of_the_conduction_band_bottom_percent": {"Ta 5d": 52, "La 5d": 31, "Ra 6d": 9, "O 2p": 4, "La 4f": 1, "the rest": 3}, "shares_of_the_highest_filled_state_percent": {"O 2p": 95, "Ra 6d": 1, "the rest": 3}, "shares_of_the_lowest_empty_state_percent": {"Ta 5d": 56, "La 5d": 32, "Ra 6d": 9, "O 2p": 1, "the rest": 3}}, "ground_state": {"method": "r²SCAN", "program": "our DFT code", "energy_above_hull_meV_per_atom": 0, "magnetic_order": "none"}, "run_times": {"this_property": ["Our DFT code, r²SCAN single point with density of states, 2 runs (10 atoms, 6×6×6 k-mesh, 13×13×13 k-mesh for the density of states): 66 to 71 s each on 16 vCPUs (Intel Xeon).", "Of these, the runs added for the analysis of the shells (methods run: r²SCAN) used 18 vCPU-minutes.", "Of these, the runs added for the analysis of the band edges (methods run: r²SCAN) used 19 vCPU-minutes.", "A calculation may also rest on runs that weren't added for it."]}}